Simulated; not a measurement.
{"property": "ideal shear strength", "host": "CoAl", "host_structure": "B2", "load": "shear on (1 1 0) along [1 -1 1]", "series": ["Ideal strengths of B2 CoAl", "The ideal strength of B2 crystals in shear on (1 1 0) along [1 -1 1]"], "definition": "The crystal's (1 1 0) planes, whose normal is z, are sheared evenly towards [1 -1 1], which is x, with its atoms and the other five stresses relaxed. The ideal strength is the first peak of the true stress against the engineering strain, along a path that keeps the cell's periodicity and the symmetry that the load leaves. It is an upper bound for a crystal with no defects, and real ones usually fail far below it.", "method": "r²SCAN, PBEsol and RPBE each relaxed the crystal and followed its own path, in VASP 6.6.1 (a patched build), in a cell of 2 atoms with 6,750 k-points and Methfessel–Paxton smearing of 0.2 eV. All values are from plane waves to 600 eV and the PAW datasets Co_sv_GW and Al. Stresses were corrected for the basis's Pulay stress. An optimiser of ours relaxed whatever the load's symmetry leaves free, until what was left should change the stress by about 1% or 0.02 GPa, though a point, even the peak, can be some 6% high where the crystal is about to give way. The highest point was then nudged, within that symmetry, and relaxed again more tightly. A fall of under 2% or 0.12 GPa isn't counted as a peak. The peak is the highest calculated point, so its strain can be off by half a step, and its stress can be about 2% low. The runs had no spin. r²SCAN's path was tested near its highest stress, and further back if it was unstable there. The test took the phonons by finite displacements (Phonopy), at the 16 wavevectors of a supercell of 32 atoms with 168 k-points, and long waves in every direction from the elastic constants under that stress. It misses instabilities at other wavevectors, and any that has healed by that strain. Wavevectors are in the conventional cell's reciprocal vectors. There is no spin–orbit coupling, zero-point motion or temperature.", "known_errors": "On the cases calculated so far, the main method missed its check against published measurements, most of them taken from abstracts or at second hand: a crystal's lowest limit in shear differed from the stress at an indenter's first pop-in by 38% (1.9 GPa) at the median of 22 crystals, and was the higher in 12, and the order was right in 83% of the pairs whose measurements differ by over 30%. In a sample of cases, a finer k-mesh with less smearing moved most peaks by under 1%, but several metals' by up to 7%. Where a curve pauses, the mesh can also decide whether that pause counts as the first peak, and so change the value severalfold. Single points in a second code, our DFT code, on the same structures gave most peak stresses within 2%, and all over 1 GPa within 6%. A metal's first slope is less certain than its peak. ", "doubts": ["Some of these results are doubtful; see the notes after them."], "peak_stress_GPa": {"r2SCAN": 16.2, "PBEsol": 13.9, "RPBE": 12.4}, "agreement": "The methods span 3.8 GPa, or 27% of their mean size.", "strain_at_the_peak_percent": {"r2SCAN": 24.5, "PBEsol": 31.5, "RPBE": 31.5}, "how_the_path_ends": {"r2SCAN, PBEsol and RPBE": "The stress passes through a smooth peak."}, "earlier_instability": "In r²SCAN no tested phonon or long wave is clearly unstable at a strain of 21.0%, where the stress is 98% of its highest.", "peak_stress_over_modulus_under_this_load_r2SCAN": 0.13, "unstrained_crystal": {"space_group": "Pm-3m (221)", "conventional_cell_to_which_the_indices_refer": {"r2SCAN": {"a_ang": 2.82}, "PBEsol": {"a_ang": 2.824}, "RPBE": {"a_ang": 2.873}}, "modulus_under_this_load_from_the_elastic_constants_r2SCAN_GPa": 125, "the_same_from_a_parabola_through_the_path's_first_three_points_r2SCAN_GPa": 127, "structure_r2SCAN": {"cell_ang": [[1.628, 1.151, 1.994], [-1.628, -1.151, 1.994], [1.628, -2.302, 0.0]], "atoms_ang": ["Co 0.000 0.000 0.000", "Al 0.814 -1.151 1.994"]}}, "path_r2SCAN": {"columns": ["strain_percent", "stress_GPa", "energy_meV_per_atom", "volume_change_percent", "strain_along_z_percent", "the_Co–Co_bond_that_stretches_most_ang"], "rows": ["0.0 | 0.0 | 0.0 | 0.0 | 0.0 | 2.82", "1.4 | 1.73 | 0.8 | 0.0 | 0.0 | 2.839", "3.5 | 4.16 | 5.2 | 0.1 | 0.2 | 2.87", "7.0 | 7.66 | 19.7 | 0.3 | 0.6 | 2.928", "10.5 | 10.6 | 42.0 | 0.7 | 1.1 | 2.991", "14.0 | 13.0 | 70.5 | 1.1 | 1.7 | 3.057", "17.5 | 14.6 | 103.7 | 1.5 | 2.3 | 3.125", "21.0 | 15.8 | 140.1 | 2.0 | 3.0 | 3.193", "24.5 | 16.2 | 178.2 | 2.5 | 3.7 | 3.263", "28.0 | 16.0 | 216.4 | 3.0 | 4.2 | 3.333", "31.5 | 15.4 | 254.1 | 3.4 | 4.7 | 3.397"]}, "tests_of_stability_r2SCAN": {"columns": ["strain_percent", "lowest_phonon", "stiffness_of_the_softest_long_wave_GPa"], "rows": ["21.0 | 2.83 THz at q = (0.5, 0.5, 0) | 17.4"]}, "path_PBEsol_strain_percent_and_stress_GPa": "0.0 0.0; 1.4 1.38; 3.5 3.31; 7.0 6.1; 10.5 8.56; 14.0 10.6; 17.5 12.0; 21.0 12.7; 24.5 13.2; 28.0 13.8; 31.5 13.9; 35.0 13.6; 38.5 13.1", "path_RPBE_strain_percent_and_stress_GPa": "0.0 0.0; 1.4 1.2; 3.5 2.89; 7.0 5.35; 10.5 7.53; 14.0 9.39; 17.5 10.7; 21.0 11.3; 24.5 11.8; 28.0 12.3; 31.5 12.4; 35.0 12.1; 38.5 11.6", "at_the_highest_stress_r2SCAN": {"space_group": "P-1 (2)", "stresses_xx_yy_zz_yz_xz_xy_GPa_tension_positive": [-0.01, 0.0, 0.03, -0.02, 16.2, 0.0], "bonds_in_the_cell_with_their_lengths_unstrained_and_here_ang": ["1 Co–Co: 2.82 to 3.26", "1 Al–Al: 2.82 to 3.26", "2 Co–Al: 2.44 to 2.61", "2 Co–Al: 2.44 to 2.48", "2 Co–Al: 2.44 to 2.44", "2 Co–Al: 2.44 to 2.42", "1 Co–Co: 2.82 to 2.71", "1 Al–Al: 2.82 to 2.71", "1 Co–Co: 2.82 to 2.62", "1 Al–Al: 2.82 to 2.62"], "structure": {"cell_ang": [[2.199, 1.241, 2.067], [-1.222, -1.039, 2.067], [1.456, -2.28, 0.0]], "atoms_ang": ["Co 0.000 0.000 0.000", "Al 1.217 -1.039 2.067"]}}, "notes_on_the_results": {"doubts": ["At the highest stress, r²SCAN has a state with moments of up to 0.39 μB that is 5.9 meV an atom lower. On the same structure its stress is about 18.6 GPa, against 16.2 without spin.", "That order isn't included."]}, "run_times": ["r²SCAN relaxation of the crystal, in VASP (2 atoms): 185 s on 16 vCPUs (Intel Xeon).", "r²SCAN relaxations along the path, in VASP, 4 runs (2 atoms): 566 to 1,345 s each on 16 vCPUs (AMD EPYC, Intel Xeon).", "r²SCAN single point at the peak, and a trial of moments, in VASP (2 atoms): 962 s on 16 vCPUs (AMD EPYC).", "r²SCAN phonons and stiffness of the unstrained crystal, in VASP (32 atoms): 1,684 s on 32 vCPUs (AMD EPYC).", "r²SCAN phonons and stiffness of the strained crystal, in VASP (32 atoms): 17,046 s on 32 vCPUs (AMD EPYC).", "PBEsol relaxation of the crystal, in VASP (2 atoms): 27 s on 16 vCPUs (Intel Xeon).", "PBEsol relaxations along the path, in VASP, 2 runs (2 atoms): 794 to 1,351 s each on 16 vCPUs (AMD EPYC, Intel Xeon).", "RPBE relaxation of the crystal, in VASP (2 atoms): 32 s on 16 vCPUs (Intel Xeon).", "RPBE relaxations along the path, in VASP, 2 runs (2 atoms): 1,004 to 1,370 s each on 16 vCPUs (AMD EPYC)."]}